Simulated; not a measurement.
{"reaction": "Nb((CH3)3CN)(N(CH3)2)3 + Al(CH3)3 → Nb((CH3)3CN)(N(CH3)2)2(CH3) + Al(N(CH3)2)(CH3)2", "what": "Exchange of ligands in the gas: N(CH3)2 on Nb changes places with CH3 on the Al of Al(CH3)3.", "abbreviations": {"(CH3)3CN": "tert-butylimido, bound by N"}, "about": "One reaction of two uncharged molecules in the gas. The first is a precursor for atomic layer or chemical vapour deposition, a fragment of one or the product of its earlier exchanges, and the other a co-reactant, etchant, by-product or radical that it may meet. Such reactions run where doses overlap, and are only analogues of those on a surface. The reaction was listed by rule, so the same pair may react faster in another way, and its molecules may never have been made. Each is taken as a monomer, though some, such as BH3 and many of Al's, dimerise. Formulas show which atoms are joined, and no multiple bonds.", "method": {"program": "PySCF 2.15.1, in Gaussian basis sets with density fitting. Elements beyond Kr have scalar-relativistic core potentials, and lighter ones no relativity.", "search": "The learned potential OrbMol-v2 searched each molecule's shapes, conformers and spins. It sought the path from random guesses with the bonds half made, and by drawing the free molecules together, and followed each saddle down on both sides. Isomers of one complex are taken to interconvert freely.", "structures": "The lowest few forms of each molecule and the lowest path's saddles were relaxed in ωB97X-D3(BJ), in def2-TZVP with def2-SVP on C and H. So were that path's intermediates, and the reactants' complex and the deepest one where the potential binds them by over 34 kJ/mol, in one whole spin. That functional also gave the harmonic vibrations (by finite differences), the dipoles, the Mayer bond orders and the Hirshfeld charges, whose free atoms are spherical, spin-restricted Hartree–Fock ones.", "energies": "Single points on those structures in def2-TZVPD, with no counterpoise correction. ωB97M-V is the main method, and each molecule has the spin that is lowest in it. Open shells are unrestricted, and so is a singlet saddle, pair's complex or molecule with a partly filled d shell, where ωB97X-D3(BJ) finds that lower. Those states were tested for stability only in that functional, from which the others start. The d⁰ molecules of Cr, Ru and Os were tested too, unless a doubt says otherwise, but are taken as open shells only where all four functionals prefer that by 8 kJ/mol or more, since exact exchange favours it. Other singlet molecules are restricted and untested. r²SCAN has no exact exchange, and usually puts barriers too low. Spin–orbit coupling is left out, but for the levels of free O, OH and halogen atoms, which are from separate first-order PBE0 runs in our DFT code.", "thermal_terms": "Ideal gases at 1 bar, of rigid rotors with unscaled harmonic vibrations, each in one conformer. The entropy of modes under about 100 cm⁻¹ is damped by Grimme's formula. All the methods share these terms.", "rates": "Transition-state theory from the free reactants over each saddle, with Eckart's tunnelling. That is in series with their meeting, as hard spheres 5 Å across, and with the products' parting, by detailed balance with such a meeting (or for a single product, with its falling apart at kT/h). They're forward rates, in the limit of high pressure, with any complex in a steady state. An error of 10 kJ/mol changes one eightfold at 300 °C. The shared entropies' error can be tenfold too, and isn't in the spread."}, "known_errors": ["Against measurements on small molecules, ωB97M-V missed three of our five marks. Its reaction enthalpies are off by 7 kJ/mol on average (8%) in 27 cases with no transition metal, which passed, and by 20 (24%) in 14 with one, which missed. Its 16 rates of abstraction are off threefold on average, which passed. Its 12 other rates are off twentyfold, and their changes between like cases by 106%, which missed. The worst are its only two of transition metals: Ti(NMe2)4 with NH3 is ten million times too slow, for no known reason, and Fe(CO)4 with H2, which changes spin, 20,000 times too fast. Its 20 activation energies are off by 7 kJ/mol (42%), which missed. In that order CCSD(T), which lacks that Ti case, is off by 6%, 16%, elevenfold, eightfold and 21%. Four more cases have no calculated rate. Nearly all the rates are of silanes and germanes, and none is of Mo, W, Ru, Rh or Ir, nor of an exchange between centres, a silylation, an addition to an oxo or a transfer of O.", "In 47 random cases with a rate, most of them small, a separate search from other random starts gave one over ten times higher in 1 (2%), by 300,000 times, and over ten times lower in 2.", "DFT refines only the potential's lowest saddle for a stage, unless that fails. "], "molecules": {"Nb((CH3)3CN)(N(CH3)2)3": {"spin": "singlet", "reacting_bonds": ["Nb–N 2.00 Å, order 0.85"], "charges_e": ["Nb +0.78"], "dipole_D": 0.88, "symmetry_number": 3}, "Al(CH3)3": {"spin": "singlet", "reacting_bonds": ["Al–C 1.96 Å, order 1.05"], "dipole_D": 0.01, "symmetry_number": 6}, "Nb((CH3)3CN)(N(CH3)2)2(CH3)": {"spin": "singlet", "reacting_bonds": ["Nb–C 2.19 Å, order 1.01"], "charges_e": ["Nb +0.77"], "dipole_D": 1.61, "symmetry_number": 1}, "Al(N(CH3)2)(CH3)2": {"spin": "singlet", "reacting_bonds": ["Al–N 1.78 Å, order 1.14"], "charges_e": ["Al +0.57"], "dipole_D": 0.17, "symmetry_number": 2}}, "reaction_enthalpy_at_298_K_kJ_mol": {"ωB97M-V": -3.0, "PW6B95-D3(BJ)": 1.1, "PBE0-D3(BJ)": 0.8, "r²SCAN-D4": 0.1, "range": "4.1 kJ/mol, of values near zero", "signs": "too near zero to tell"}, "of_which_zero_point_kJ_mol": 2.2, "reaction_entropy_at_298_K_J_mol_K": 10.8, "ωB97M-V_reaction_free_energy_at_1_bar_kJ_mol": {"100 °C": -7.4, "200 °C": -9.2, "300 °C": -11.0, "400 °C": -12.9}, "paths": [{"whole_spin": "singlet", "tries": 100, "path": "The lowest found. A lower one may exist.", "stages": [{"no_barrier": "On the potential the free products can fall together into the reactants' complex with no barrier. ωB97X-D3(BJ) single points at 24 places on that approach, from +9 to -128 kJ/mol over those molecules in their lowest spins, show none over 4 kJ/mol, though one between two of them wouldn't show, and that functional and basis tend to bind more than ωB97M-V does."}], "lowest_complexes_found": [{"what": "the products' complex", "enthalpy_over_the_free_reactants_at_298_K_kJ_mol": {"ωB97M-V": -163.7, "PW6B95-D3(BJ)": -154.9, "PBE0-D3(BJ)": -150.8, "r²SCAN-D4": -148.0, "range": "15.7 kJ/mol, 10% of their mean size", "signs": "agree"}, "entropy_at_298_K_J_mol_K": -230.3, "parting": ["Nb–N 2.30 Å, order 0.41", "Al–C 4.57 Å, order 0.00"], "forming": ["Nb–C 2.21 Å, order 1.11", "Al–N 1.92 Å, order 0.60"], "other_bonds_between_the_two": ["N–Al 1.93 Å, order 0.58"], "charge_on_the_first_reactants_atoms_e": 0.29}, {"what": "the reactants' complex", "enthalpy_over_the_free_reactants_at_298_K_kJ_mol": {"ωB97M-V": -105.6, "PW6B95-D3(BJ)": -106.5, "PBE0-D3(BJ)": -101.1, "r²SCAN-D4": -100.7, "range": "5.8 kJ/mol, 6% of their mean size", "signs": "agree"}, "entropy_at_298_K_J_mol_K": -198.6, "parting": ["Nb–N 2.14 Å, order 0.56", "Al–C 1.99 Å, order 1.06"], "forming": ["Nb–C 3.53 Å, order 0.06", "Al–N 2.02 Å, order 0.42"], "charge_on_the_first_reactants_atoms_e": 0.35}]}], "rates": {"no_saddle": "The methods enter only by the reaction's free energy, so their agreement says nothing of the rate's error.", "°C": [100, 200, 300, 400], "log10_rate_constant_cm3_per_molecule_and_s": {"ωB97M-V": [-9.6, -9.5, -9.5, -9.5], "PW6B95-D3(BJ)": [-9.7, -9.6, -9.5, -9.5], "PBE0-D3(BJ)": [-9.7, -9.6, -9.5, -9.5], "r²SCAN-D4": [-9.6, -9.6, -9.5, -9.5], "range": [0.1, 0.1, 0.0, 0.0]}, "ωB97M-V_log10_chance_per_collision": [0.0, 0.0, 0.0, 0.0], "ωB97M-V_limited_at_300_°C_by": "the reactants' meeting, so this is only a ceiling, and the need to line up can make the real rate far lower"}, "doubts": ["Some of these results are doubtful; see the notes after them."], "notes_on_the_results": {"doubts": ["At 100 °C and 1 bar a complex's free energy in ωB97M-V is 71 kJ/mol under both the free reactants' and the products'. So once collisions have cooled it the pair can be held there, and the products may come far more slowly than this rate, which counts only free reactants."]}, "run_times": ["search over shapes, conformers and spins, with the learned potential OrbMol-v2, 2 runs (37 to 42 atoms): 150 to 233 s each on 16 vCPUs (AMD EPYC, Intel Xeon).", "ωB97X-D3(BJ) relaxations and vibrations, and single points in four functionals, in PySCF (42 atoms): 8,097 s on 32 vCPUs (AMD EPYC).", "search over shapes, conformers and spins, with the learned potential OrbMol-v2, 2 runs (13 to 18 atoms): 26 to 38 s each on 4 vCPUs (AMD EPYC).", "ωB97X-D3(BJ) relaxations and vibrations, and single points in four functionals, in PySCF (13 atoms): 320 s on 4 vCPUs (AMD EPYC).", "ωB97X-D3(BJ) relaxations and vibrations, and single points in four functionals, in PySCF (37 atoms): 6,130 s on 16 vCPUs (AMD EPYC).", "ωB97X-D3(BJ) relaxations and vibrations, and single points in four functionals, in PySCF (18 atoms): 494 s on 8 vCPUs (Intel Xeon).", "search for a reaction's path, with the learned potential OrbMol-v2 (55 atoms): 3,395 s on 16 vCPUs (AMD EPYC).", "ωB97X-D3(BJ) single points along a path, in PySCF (55 atoms): 2,156 s on 32 vCPUs (AMD EPYC).", "ωB97X-D3(BJ) relaxation of a complex, its vibrations, and single points in four functionals, in PySCF, 2 runs (55 atoms): 20,214 to 20,532 s each on 32 vCPUs (AMD EPYC)."]}